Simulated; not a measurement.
{"title": "Ordered monolayers of R–COOH (R = undecyl) on bare Mo(110)", "method": "Plane-wave PAW DFT in VASP 6.6.1, at 0 K with no vibrations. rev-vdW-DF2 relaxed the structures, and r²SCAN+rVV10, optB88-vdW and BEEF-vdW are single points on those. The three vdW-DFs use VASP's recommended PAW datasets at 500 eV, and r²SCAN+rVV10 harder ones at 600 eV. The single points have real-space projectors, a dipole correction and on a metal a finer mesh of k-points than the relaxations. Smearing is Gaussian, of 0.15 eV on a metal and otherwise 0.03, and energies are extrapolated to none. At each density, rigid molecules with extended chains were packed from random starts, the learned potential PET-MAD-S with D3 relaxed and varied the best of those, and DFT relaxed the lowest few. The free molecule is the lowest of up to four conformers, with its chain extended. A second search on the potential began from the lowest arrangements of the heads and their protons that it had found with ethyl tails.", "known_errors": "This kind of calculation missed our marks against measured monolayers, each of which was compared at its measured density, or else at the one with the lowest energy per molecule. For 33 layers the change of work function was off by 0.5 to 0.6 eV (69 to 87%, by the functional), mostly too negative, which is about as poor as guessing one value. Only 8 of those were measured from a clean face, and there rev-vdW-DF2 was off by 0.4 eV (56%). The tilts of 22 were off by 23° (109%), mostly too large. The thicknesses of 13 were off by 18%, and the densities of 18 by 19%, both mostly too small. The energies are unchecked. A second, harder search of 55 random layers found a packing over 0.1 eV lower for 3 of them, by up to 0.3 eV (16%). It moved their changes of work function, which depend strongly on the packing, by about 0.14 eV (12%) on average, and by up to 1.6 eV. Finer k-points moved 16 layers' energies by at most 0.02 eV (0.3% on average). The layer is a perfect crystal with at most three molecules in its cell, on a flat face. So small a cell can space the heads unevenly, which overstates a layer's crowding. A real layer has disordered chains, domains and pinholes, and may rebuild the face, as thiolates do on Cu, Ag and Au by binding adatoms. The search started from the stated form of the head, with acidic protons free to move, so another form may be lower. No barrier to forming the layer, or to its falling apart, was calculated. The energies leave out the entropy that a gas loses on binding, and any solvent, so they don't by themselves say which density forms. ", "face": {"name": "bare Mo(110)", "made": "The slab was cut from the bulk crystal, with 4 atomic layers. The lowest 2 are held at the bulk's places. It keeps the lattice constants of r²SCAN+rVV10, and was relaxed again in each layer's own cell."}, "molecule": {"formula": "C₁₂H₂₄O₂", "smiles": "OC(=O)CCCCCCCCCCC", "R": "undecyl"}, "equation": "R–COOH → RCOO* + ½ H₂", "notation": "* marks what is on the face, and a negative energy is downhill from the clean face and the gas. A tilt is from the face's normal, and the thickness runs from the clean face's highest atom to each molecule's highest, both other than H, and is averaged over the cell's molecules. The change of work function is that of the vacuum level over the face, against that under the slab.", "layers": [{"molecules_per_nm²": 4.77, "area_per_molecule_Å²": 21.0, "molecules_in_the_cell": 1, "k_points": "9×10", "energy_of_the_equation_per_molecule_eV": {"rev-vdW-DF2": -3.16, "r²SCAN+rVV10": -3.32, "optB88-vdW": -3.56, "BEEF-vdW": -2.38}, "energy_per_area_in_rev-vdW-DF2_eV_per_nm²": -15.0, "change_of_work_function_eV": {"rev-vdW-DF2": -0.82, "r²SCAN+rVV10": -0.85, "optB88-vdW": -0.75, "BEEF-vdW": -0.63}, "work_function_of_the_clean_slab_eV": {"rev-vdW-DF2": 4.83, "r²SCAN+rVV10": 4.76, "optB88-vdW": 4.85, "BEEF-vdW": 4.79}, "tilt_of_each_tail_degrees": [35], "thickness_Å": 13.8, "gauche_bonds_within_the_cell's_tails": 0, "each_molecule's_bonds_to_the_face_Å": ["O–Mo 2.13, O–Mo 2.14, O–Mo 2.18, O–Mo 2.22, C–Mo 2.37, C–Mo 2.53"], "packings_relaxed_with_the_potential": 220, "DFT's_other_packings_above_it_eV_per_molecule": [0.11, 0.12], "notes_on_the_results": {"doubts": ["A carboxylate has bent over, and binds through its carbon too, with two single C–O bonds. Its dipole is unlike the upright form's."]}}, {"molecules_per_nm²": 4.09, "area_per_molecule_Å²": 24.5, "molecules_in_the_cell": 2, "k_points": "5×8", "energy_of_the_equation_per_molecule_eV": {"rev-vdW-DF2": -3.15, "r²SCAN+rVV10": -3.3, "optB88-vdW": -3.55, "BEEF-vdW": -2.35}, "energy_per_area_in_rev-vdW-DF2_eV_per_nm²": -12.9, "change_of_work_function_eV": {"rev-vdW-DF2": -0.75, "r²SCAN+rVV10": -0.79, "optB88-vdW": -0.69, "BEEF-vdW": -0.59}, "work_function_of_the_clean_slab_eV": {"rev-vdW-DF2": 4.84, "r²SCAN+rVV10": 4.77, "optB88-vdW": 4.85, "BEEF-vdW": 4.8}, "tilt_of_each_tail_degrees": [44, 48], "thickness_Å": 12.0, "gauche_bonds_within_the_cell's_tails": 0, "each_molecule's_bonds_to_the_face_Å": ["O–Mo 2.13, O–Mo 2.17, O–Mo 2.18, O–Mo 2.27, C–Mo 2.34, C–Mo 2.47", "O–Mo 2.15, O–Mo 2.16, O–Mo 2.18, O–Mo 2.19, C–Mo 2.28, C–Mo 2.63"], "packings_relaxed_with_the_potential": 238, "DFT's_other_packings_above_it_eV_per_molecule": [0.07, 0.14], "notes_on_the_results": {"doubts": ["A carboxylate has bent over, and binds through its carbon too, with two single C–O bonds. Its dipole is unlike the upright form's."]}}, {"molecules_per_nm²": 3.58, "area_per_molecule_Å²": 28.0, "molecules_in_the_cell": 1, "k_points": "8×8", "energy_of_the_equation_per_molecule_eV": {"rev-vdW-DF2": -3.24, "r²SCAN+rVV10": -3.4, "optB88-vdW": -3.6, "BEEF-vdW": -2.5}, "energy_per_area_in_rev-vdW-DF2_eV_per_nm²": -11.6, "change_of_work_function_eV": {"rev-vdW-DF2": -0.89, "r²SCAN+rVV10": -0.96, "optB88-vdW": -0.83, "BEEF-vdW": -0.72}, "work_function_of_the_clean_slab_eV": {"rev-vdW-DF2": 4.86, "r²SCAN+rVV10": 4.76, "optB88-vdW": 4.85, "BEEF-vdW": 4.79}, "tilt_of_each_tail_degrees": [51], "thickness_Å": 11.2, "gauche_bonds_within_the_cell's_tails": 0, "each_molecule's_bonds_to_the_face_Å": ["O–Mo 2.12, O–Mo 2.18, O–Mo 2.18, O–Mo 2.21, C–Mo 2.31, C–Mo 2.49"], "packings_relaxed_with_the_potential": 235, "DFT's_other_packings_above_it_eV_per_molecule": [0.02, 0.05], "notes_on_the_results": {"doubts": ["A carboxylate has bent over, and binds through its carbon too, with two single C–O bonds. Its dipole is unlike the upright form's."]}}], "between_the_densities": {"molecules_per_nm²_with_the_lowest_energy_per_molecule": {"rev-vdW-DF2": 3.58, "r²SCAN+rVV10": 3.58, "optB88-vdW": 3.58, "BEEF-vdW": 3.58}, "one_density_is_within_0.05_eV_of_the_lowest_in_every_method": true, "energy_of_each_added_molecule_eV": {"from 3.58 to 4.09 per nm²": {"rev-vdW-DF2": -2.6, "r²SCAN+rVV10": -2.6, "optB88-vdW": -3.1, "BEEF-vdW": -1.3}, "from 4.09 to 4.77 per nm²": {"rev-vdW-DF2": -3.2, "r²SCAN+rVV10": -3.4, "optB88-vdW": -3.6, "BEEF-vdW": -2.5}}, "note": "An added molecule's energy is a small difference between two layers, which magnifies their errors several times."}, "structure_of_one_layer": {"molecules_per_nm²": 4.77, "cell_Å": [[0.908, 5.134, 0.0], [-3.63, 2.567, 0.0], [0.0, 0.0, 42.0]], "atoms_Å": ["Mo -2.72 3.85 1.00 held", "Mo -1.82 5.13 3.22 held", "Mo -1.80 1.29 5.44", "Mo -0.89 2.60 7.81", "Mo 0.00 3.85 1.00 held", "Mo 0.00 0.00 3.22 held", "Mo -2.72 3.85 5.47", "Mo -1.83 5.15 7.54", "Mo -1.82 1.28 1.00 held", "Mo -0.91 2.57 3.22 held", "Mo -0.01 3.84 5.44", "Mo 0.07 -0.02 7.59", "O 2.17 1.47 9.33", "C 1.09 0.65 9.62", "O -0.15 1.18 9.34", "C 1.23 0.01 10.99", "C 0.10 -0.89 11.47", "C 0.36 -1.32 12.92", "C -0.74 -2.16 13.56", "C -0.43 -2.52 15.01", "C -1.52 -3.37 15.68", "C -1.22 -3.69 17.14", "C -2.31 -4.54 17.81", "C -2.04 -4.85 19.28", "C -3.12 -5.72 19.92", "C -2.85 -6.04 21.39", "H 1.34 0.86 11.69", "H 2.19 -0.54 11.00", "H 0.02 -1.78 10.81", "H -0.87 -0.36 11.40", "H 1.32 -1.88 12.96", "H 0.52 -0.41 13.54", "H -1.70 -1.61 13.51", "H -0.90 -3.08 12.97", "H -0.28 -1.59 15.60", "H 0.53 -3.06 15.06", "H -2.49 -2.84 15.61", "H -1.66 -4.31 15.11", "H -0.25 -4.22 17.21", "H -1.09 -2.75 17.71", "H -2.43 -5.49 17.25", "H -3.28 -4.02 17.72", "H -1.94 -3.91 19.85", "H -1.06 -5.36 19.38", "H -3.22 -6.66 19.34", "H -4.10 -5.20 19.82", "H -2.78 -5.12 21.99", "H -3.66 -6.66 21.82", "H -1.91 -6.59 21.51"]}, "run_times": ["rev-vdW-DF2 relaxation of a molecule in VASP, with the learned potential PET-MAD-S choosing the steps, 2 runs (38 atoms): 547 to 549 s each on 32 vCPUs (AMD EPYC).", "single points of a molecule in VASP, in rev-vdW-DF2, optB88-vdW, BEEF-vdW (38 atoms): 533 s on 32 vCPUs (AMD EPYC).", "single points of a molecule in VASP, in r²SCAN+rVV10 (38 atoms): 637 s on 32 vCPUs (AMD EPYC).", "rev-vdW-DF2 relaxation of a molecule in VASP, with the learned potential PET-MAD-S choosing the steps (2 atoms): 160 s on 8 vCPUs (AMD EPYC).", "single points of a molecule in VASP, in rev-vdW-DF2, optB88-vdW, BEEF-vdW (2 atoms): 206 s on 8 vCPUs (AMD EPYC).", "single points of a molecule in VASP, in r²SCAN+rVV10 (2 atoms): 183 s on 8 vCPUs (AMD EPYC).", "search over packings with the learned potential PET-MAD-S and D3, 12 runs (22 to 53 atoms): 124 to 473 s each on 16 vCPUs (AMD EPYC, Intel Xeon).", "rev-vdW-DF2 relaxation in VASP, with the learned potential PET-MAD-S choosing the steps, 11 runs (12 to 49 atoms): 832 to 4,554 s each on 16 vCPUs (AMD EPYC, Intel Xeon).", "single points in VASP, in rev-vdW-DF2, optB88-vdW, BEEF-vdW, 6 runs (12 to 49 atoms): 2,225 to 6,617 s each on 16 vCPUs (AMD EPYC).", "single points in VASP, in r²SCAN+rVV10, 6 runs (12 to 102 atoms): 1,374 to 7,530 s each on 32 vCPUs (AMD EPYC, Intel Xeon).", "single points in VASP, in rev-vdW-DF2, with spin (49 atoms): 1,104 s on 16 vCPUs (AMD EPYC).", "search over packings with the learned potential PET-MAD-S and D3, 6 runs (48 to 102 atoms): 302 to 1,464 s each on 32 vCPUs (AMD EPYC).", "rev-vdW-DF2 relaxation in VASP, with the learned potential PET-MAD-S choosing the steps, 7 runs (53 to 102 atoms): 825 to 6,019 s each on 32 vCPUs (AMD EPYC, Intel Xeon).", "single points in VASP, in rev-vdW-DF2, optB88-vdW, BEEF-vdW, 4 runs (53 to 102 atoms): 1,754 to 4,830 s each on 32 vCPUs (AMD EPYC, Intel Xeon).", "single points in VASP, in rev-vdW-DF2, with spin, 2 runs (53 to 102 atoms): 802 to 3,857 s each on 32 vCPUs (AMD EPYC)."]}